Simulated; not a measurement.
{"series": "Pairs of P on a site of Si with a defect on a site of N in β-Si3N4, at the charge +2", "what_changes": "the partner", "about": "These values are gathered from the members' own records, and the series may have further members that aren't given here. A pair of members is compared in the methods that have both. The methods disagree on it if two put it in opposite orders, each by more than any stated margin, and it's otherwise too close to tell if one is within that margin. Signs are counted likewise. A percentage is null where the mean size is within the margin. Agreement between methods doesn't show that they're right.", "quantities": [{"quantity": "the relaxation volume with the Fermi level tied to the conduction band's edge, in Å³", "methods_and_checks": ["Plane-wave PAW DFT, from supercells' stresses, with each method on its own lattice. Against measurements, and as a share of their mean size, HSE06 missed the volumes of 12 dopants in Si, Ge, GaAs and diamond by 20% on average, the pressure shifts of 16 levels in Si, Ge, GaAs and InP by 19%, and the traceless dipoles of 6 defects in Si and diamond by 26%, with every clear sign right. Most of those levels' shifts are largely the band's own. No other host was checked, and so no oxide or nitride."], "members": [{"member": "O on a site of N", "note": "In the search this pair lay above its separated parts at every Fermi level, so it isn't bound, and would last only while they can't move.", "HSE06": 1.4, "DD-r²SCAN": 1.4, "r²SCAN": 1.7}, {"member": "a vacancy of N", "HSE06": 2.5, "DD-r²SCAN": 2.6, "r²SCAN": 2.9}], "agreement": {"margin": 0.7, "all methods": {"on_each_member's_sign": {"agree": 2, "disagree": 0}, "on_each_pair's_order": {"agree": 1, "disagree": 0}}, "DD-r²SCAN against HSE06": {"on_each_member's_sign": {"agree": 2, "disagree": 0}, "on_each_pair's_order": {"agree": 1, "disagree": 0}, "mean_difference": 0.05, "mean_absolute_difference_as_percent_of_the_mean_size": 2.6, "mean_absolute_difference_in_changes_between_members_as_percent_of_their_mean_size": 9.1}, "r²SCAN against HSE06": {"on_each_member's_sign": {"agree": 2, "disagree": 0}, "on_each_pair's_order": {"agree": 1, "disagree": 0}, "mean_difference": 0.35, "mean_absolute_difference_as_percent_of_the_mean_size": 17.9, "mean_absolute_difference_in_changes_between_members_as_percent_of_their_mean_size": 9.1}}}]}